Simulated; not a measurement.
{"formula": "Y3GeC", "space_group": "Pnma", "property": "Bader charges", "method": {"name": "r²SCAN, with Bader's analysis of the density", "program": "our DFT code", "known_error": "In our tests on over 100 crystals, our DFT code's and VASP's mean charges of an element differed by 0.01 e in the median, and by about 0.3 e at most, in perchlorates, where our DFT code's match a calculation with all the electrons."}, "notes": ["A Bader charge is not an oxidation state: in a salt it's usually smaller, and in an alloy it also counts how the atoms share the space.", "Our own script averages the atoms' charges, and gives any maximum of the density on a bond between two like atoms of a non-metal or metalloid to those atoms.", "Electrons between the atoms, as in an electride, count as an atom's unless the density has a maximum there."], "caution": "The crystal's structure or ground state is in some doubt; see the notes after the results.", "structure": {"cell": {"a": 7.134, "b": 9.623, "c": 6.514}, "sites": [["Y", "4c", 0.0303, 0.25, 0.0945], ["Y", "8d", 0.1931, 0.0456, 0.6886], ["Ge", "4c", 0.4203, 0.25, 0.9635], ["C", "4a", 0, 0, 0]], "relaxed_in": "r²SCAN", "starting_structure": "a guess, made by putting other elements into another crystal's structure, and relaxing or resizing it with learned potentials"}, "values": {"mean_charges_e": {"Y": 1.61, "Ge": -2.42, "C": -2.4}, "mean_basin_volumes_Å3": {"Y": 17.2, "Ge": 38.6, "C": 21.5}}, "ground_state": {"method": "r²SCAN", "program": "our DFT code", "energy_above_hull_meV_per_atom": 14, "magnetic_order": "ferromagnetic"}, "notes_on_the_results": {"notes": ["The remaining notes are on the crystal's structure and ground state.", "Learned potentials relaxed some other structures of this formula and put them higher, and DFT didn't calculate them, so one may still be lower.", "DFT often gives a metal weak moments that the real one lacks, so this one's may not be real."]}, "run_times": {"this_property": ["Our DFT code, r²SCAN single point with Bader charges (20 atoms, 200 k-points, spin-polarised): 58 s on 16 vCPUs (AMD EPYC)."]}}